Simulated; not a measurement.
{"subject": "Segregation of H to the Σ7 (321)[-111] symmetric tilt boundary of Cu (fcc)", "series": ["Guests at the Σ7 (321)[-111] symmetric tilt boundary of Cu (fcc), in which the guest changes", "H at the grain boundaries of Cu (fcc), in which the boundary changes", "H at the Σ7 (321)[-111] symmetric tilt boundary of fcc metals, in which the host changes"], "method": "Plane-wave PAW r²SCAN, at a cutoff of 510 eV, with no spin–orbit coupling, zero-point energy or entropy. The periodic cell has 200 sites and one guest for every 0.96 nm² of the boundary, 9.1 Å from its images. Its size is fixed, and its second boundary, whose atoms are held, is 12.2 Å away. The learned potential PET-MAD proposed forms at the boundary from 78 starts. r²SCAN relaxed 15 of those forms, mostly the likeliest to be lowest. The perfect crystal, in a cell of 108 sites, was searched likewise. The starts had the guest both on sites and in holes, and an atom that it replaces goes to the perfect crystal. A guest beside a vacancy wasn't tried, and a large one may lie lower there. Relaxations ran to 0.015 eV/Å, looser than the program's default, on 4 k-points with a Gaussian smearing of 0.25 eV. Each energy is a single point on 26 k-points, at a smearing of 0.15 eV, with a search for lower electronic states, extrapolated to no smearing. In those the program solves a few k-points and interpolates to the rest, which isn't its default, and the search's trials take a coarser mesh. The other cells' meshes are about as dense. The other methods are such single points on r²SCAN's lowest structures, scaled to their own volume of Cu: PBEsol (480 eV, lengths × 0.9964) and RPBE (480 eV, lengths × 1.0269). Neighbours are an element's atoms up to 1.25 times as far as its nearest. A segregation energy is a form's energy less that of the guest's lowest form in the perfect crystal, so a negative one means that the boundary binds it. Whether the guest would dissolve or precipitate isn't tested.", "known_errors": "In our tests on 14 cases in metals, twice the area moved the lowest segregation energy by 0.04 eV on average (6% of the mean size, and at most 0.20 eV), and the change in the work of separation by 0.05 eV on average (5% of the mean size, and at most 0.39 eV). Harder searches on other potentials found a form over 0.05 eV lower, in the bulk or at the boundary, in none of 40 random cases, and on the faces in 1 of 40.", "lab_check": "This sort missed its lab check, of segregation energies in metals. Differences between guests' enthalpies in one metal were off by 0.43 eV, or 139% of their measured size. The median of three of our higher-energy boundaries stood for a polycrystal. Ours is the lowest site's energy at 0 K, while a measurement is made hot, and averages over many sites.", "clean_boundary": {"method": "r²SCAN", "crystal": "fcc", "sigma": 7, "disorientation_deg": 38.21, "energy_J_m2": 0.951, "excess_volume_A": 0.25, "work_of_separation_J_m2": 2.79, "roomiest_hole_radius_A": 1.97, "roomiest_hole_radius_in_the_bulk_A": 1.79, "repeat_in_coincidence_cells": 1, "found_by": "A search of 1,609 trials on interatomic potentials, ranked by the learned PET-MAD, varied the grains' slide, the boundary's number of atoms and its repeat, at the crystal's composition. r²SCAN relaxed the lowest candidates, and this is the lowest of those that ended soundly, or the simplest that ties with it."}, "in_the_perfect_crystal": [{"form": "interstitial", "r²SCAN": {"nearest_site_of_the_clean_cell_A": 1.79, "guest_to_neighbours_A": {"Cu": [1.83, 1.83, 1.83, 1.83, 1.83, 1.83]}, "guest_Voronoi_volume_A3": 6.1, "largest_move_of_the_host_A": 0.04, "guest_Bader_charge_e": -0.28}}, {"form": "interstitial", "r²SCAN": {"nearest_site_of_the_clean_cell_A": 1.55, "guest_to_neighbours_A": {"Cu": [1.64, 1.64, 1.64, 1.64]}, "guest_Voronoi_volume_A3": 7.0, "largest_move_of_the_host_A": 0.09, "guest_Bader_charge_e": -0.3, "above_the_lowest_eV": 0.21}}], "at_the_boundary": [{"form": "interstitial, 0.5 Å from the plane", "such_places_per_nm2": 4.18, "r²SCAN": {"nearest_site_of_the_clean_cell_A": 1.59, "guest_to_neighbours_A": {"Cu": [1.68, 1.79, 1.82, 1.89, 2.0]}, "guest_Voronoi_volume_A3": 7.5, "largest_move_of_the_host_A": 0.1, "guest_Bader_charge_e": -0.28, "segregation_energy_eV": -0.16}}, {"form": "interstitial, 0.5 Å from the plane", "such_places_per_nm2": 4.18, "r²SCAN": {"nearest_site_of_the_clean_cell_A": 1.65, "guest_to_neighbours_A": {"Cu": [1.77, 1.8, 1.82, 1.83, 1.89, 2.08]}, "guest_Voronoi_volume_A3": 6.7, "largest_move_of_the_host_A": 0.13, "guest_Bader_charge_e": -0.28, "segregation_energy_eV": -0.15}}, {"form": "interstitial, 1.1 Å from the plane", "such_places_per_nm2": 4.18, "r²SCAN": {"nearest_site_of_the_clean_cell_A": 1.73, "guest_to_neighbours_A": {"Cu": [1.76, 1.79, 1.82, 1.82, 1.84]}, "guest_Voronoi_volume_A3": 7.2, "largest_move_of_the_host_A": 0.09, "guest_Bader_charge_e": -0.27, "segregation_energy_eV": -0.15}}, {"form": "interstitial, 1.5 Å from the plane", "such_places_per_nm2": 4.18, "r²SCAN": {"nearest_site_of_the_clean_cell_A": 1.65, "guest_to_neighbours_A": {"Cu": [1.73, 1.79, 1.82, 1.84, 1.87]}, "guest_Voronoi_volume_A3": 7.2, "largest_move_of_the_host_A": 0.12, "guest_Bader_charge_e": -0.27, "segregation_energy_eV": -0.14}}, {"form": "interstitial, 0.4 Å from the plane", "such_places_per_nm2": 4.18, "r²SCAN": {"nearest_site_of_the_clean_cell_A": 1.66, "guest_to_neighbours_A": {"Cu": [1.7, 1.73, 1.8, 1.85]}, "guest_Voronoi_volume_A3": 7.6, "largest_move_of_the_host_A": 0.07, "guest_Bader_charge_e": -0.26, "segregation_energy_eV": -0.13}}, {"form": "interstitial, 0.9 Å from the plane", "such_places_per_nm2": 4.18, "r²SCAN": {"nearest_site_of_the_clean_cell_A": 1.69, "guest_to_neighbours_A": {"Cu": [1.73, 1.73, 1.84, 1.9]}, "guest_Voronoi_volume_A3": 7.7, "largest_move_of_the_host_A": 0.08, "guest_Bader_charge_e": -0.26, "segregation_energy_eV": -0.12}}], "lowest_form": {"segregation_energy_eV": {"r²SCAN": -0.16, "PBEsol": -0.15, "RPBE": -0.12}, "agreement": "The methods agree on the sign. In r²SCAN, PBEsol and RPBE the boundary binds the guest. They span 0.04 eV, or 25% of the largest."}, "cohesion": {"method": "The cell is parted at the weakest cut that was found for the clean boundary (others may be as weak) by 13 Å of vacuum, with a dipole correction, and relaxed. The change in the work of separation is the guest's energy on the faces less that in its lowest form at the boundary (Rice and Wang's measure), so a positive one strengthens it and a negative one embrittles it. This is ideal brittle parting, with no plasticity, and it matters only as far as the guest gathers there. r²SCAN relaxed 4 of the potential's forms on the faces.", "lab_check": "This sort passed its lab check, of the sign of a guest's effect on cohesion in metals. Most of those measurements are loose, and the size of the change is unchecked.", "with_the_guest_in_its_lowest_form_on_or_just_under_either_face": {"form": "added, 0.6 Å beyond the outermost plane of a face", "r²SCAN": {"guest_to_neighbours_A": {"Cu": [1.7, 1.73, 1.77]}, "largest_move_of_the_host_A": 0.08, "guest_Bader_charge_e": -0.32, "change_in_work_function_eV": 0.04, "segregation_energy_eV": -0.75}, "change_in_work_of_separation_eV_per_guest": {"r²SCAN": -0.59, "PBEsol": -0.51, "RPBE": -0.51}, "at_this_coverage": {"r²SCAN": {"J_m2": -0.1, "percent_of_the_clean_work": -3.5}}, "agreement": "The methods agree on the sign. In r²SCAN, PBEsol and RPBE it lowers the work of separation of the boundary. They span 0.08 eV, or 14% of the largest."}, "with_the_guest_left_where_that_cut_finds_it": {"form": "added, 0.6 Å beyond the outermost plane of a face", "r²SCAN": {"guest_to_neighbours_A": {"Cu": [1.69, 1.73, 1.78]}, "largest_move_of_the_host_A": 0.09, "guest_Bader_charge_e": -0.31, "change_in_work_function_eV": 0.04, "segregation_energy_eV": -0.75}, "change_in_work_of_separation_eV_per_guest": {"r²SCAN": -0.58, "PBEsol": -0.5, "RPBE": -0.51}, "at_this_coverage": {"r²SCAN": {"J_m2": -0.1, "percent_of_the_clean_work": -3.5}}, "agreement": "The methods agree on the sign. In r²SCAN, PBEsol and RPBE it lowers the work of this parting, which isn't the easiest. They span 0.08 eV, or 14% of the largest."}}, "structure": {"about": "The lowest form at the boundary, relaxed in r²SCAN, in Å, from the guest outwards. The boundary is normal to z.", "cell": [[8.258, -3.862, 0.0], [8.258, 7.724, 0.0], [0.0, 0.0, 24.392]], "atoms": "H 0.00 0.00 0.00; Cu -1.63 0.15 -0.38; Cu 0.13 -1.35 1.17; Cu 0.40 -1.32 -1.19; Cu 0.01 1.09 1.55; Cu 0.40 1.15 -1.58; Cu 2.55 -0.99 0.09; Cu 2.46 1.47 -0.05; Cu 0.46 2.89 0.09; Cu -1.76 -2.44 -0.02; Cu 2.08 -0.07 2.17; Cu 2.49 -0.13 -2.11; Cu -1.67 2.58 -1.19; Cu -1.69 -1.53 -2.47; Cu -1.93 2.55 1.16; Cu -2.07 -1.47 2.36; Cu -0.01 -0.45 3.51; Cu -1.66 0.92 -3.00; Cu 0.40 -0.46 -3.52; Cu 0.50 -3.70 -0.31; Cu -2.06 0.95 2.99; Cu 2.08 -2.79 1.53; Cu -3.74 -1.00 0.08; Cu 2.08 2.40 2.32; Cu 2.46 -2.72 -1.57; Cu -3.76 1.44 -0.03; Cu 0.01 -2.92 3.00; Cu 2.45 2.34 -2.46; Cu 0.41 -2.95 -2.99; Cu -3.71 -0.13 -2.11; Cu 0.42 3.73 -2.11; Cu 0.01 3.78 2.16; Cu 0.02 2.04 3.91; Cu 0.41 2.03 -3.95; Cu -4.11 -0.07 2.16; Cu 4.66 0.18 -0.32; Cu 2.09 -1.82 3.91; Cu -1.65 -3.99 -2.11; Cu 2.59 4.04 -0.31; Cu -3.74 -2.71 -1.59; Cu -2.04 -3.93 2.16; Cu 2.07 0.72 4.44; Cu 4.14 -1.46 2.33; Cu 2.47 -1.83 -3.95; Cu 4.29 2.54 1.16; Cu 2.47 0.67 -4.44; Cu -1.64 -4.87 0.08; Cu -1.66 3.41 -3.53; Cu 4.14 0.95 2.99; Cu -4.11 -2.79 1.55; Cu -1.66 -0.72 -4.91; Cu -2.08 3.41 3.51; Cu 0.35 5.32 -0.04; Cu 4.53 2.57 -1.19; Cu -2.07 -0.70 4.88; Cu 4.51 -1.52 -2.46; Cu 4.54 0.92 -2.99; Cu -1.66 -3.19 -4.45; Cu -3.72 -1.83 -3.96; Cu 0.01 -2.09 5.39; Cu 0.41 -2.12 -5.39; Cu 0.01 -5.33 2.34; Cu -2.06 -3.15 4.45; Cu -3.72 0.67 -4.44; Cu 0.01 0.41 5.86; Cu -1.66 1.75 -5.39; Cu 0.41 0.38 -5.89; Cu 0.38 -5.39 -2.47; Cu -4.11 -1.82 3.92; Cu -2.05 1.78 5.38; Cu 2.07 4.81 3.00; Cu -5.82 -1.31 -1.20; Cu -4.12 0.71 4.44; Cu 2.06 3.16 4.87; Cu -6.06 -1.34 1.16; Cu 2.47 3.14 -4.91; Cu 0.41 4.54 -4.45; Cu 0.01 4.58 4.44; Cu 4.12 3.41 3.50; Cu 4.13 -0.70 4.87; Cu 6.21 1.08 1.55; Cu 4.53 3.40 -3.53; Cu 0.00 -4.56 4.87; Cu 2.07 -0.97 6.30; Cu 4.53 -0.72 -4.90; Cu 0.40 -4.58 -4.91; Cu -5.79 -0.46 -3.52; Cu 2.47 -1.00 -6.34; Cu 6.60 1.15 -1.59; Cu 0.01 2.89 6.30; Cu 0.41 2.87 -6.34; Cu 4.14 1.78 5.38; Cu 2.07 -3.46 5.86; Cu -6.20 -0.45 3.50; Cu -5.79 -2.95 -3.00; Cu 4.54 1.75 -5.39; Cu 2.47 -3.48 -5.89; Cu 2.07 1.53 6.81; Cu 2.47 1.49 -6.82; Cu -1.66 -2.37 -6.82; Cu -3.72 -1.00 -6.34; Cu -2.06 -2.34 6.81; Cu -1.64 0.10 -7.33; Cu -2.05 0.13 7.30; Cu -4.12 -0.97 6.31; Cu 6.22 2.05 3.91; Cu -3.72 -3.48 -5.90; Cu 0.01 -1.26 7.76; Cu 0.41 -1.31 -7.76; Cu -3.73 1.49 -6.82; Cu -4.12 -3.46 5.87; Cu 6.60 2.03 -3.96; Cu -4.12 1.52 6.81; Cu -1.65 -4.86 -6.34; Cu -5.78 -2.11 -5.40; Cu 0.01 -3.73 7.30; Cu 0.42 -3.76 -7.33; Cu -1.65 2.55 -7.76; Cu 0.01 1.24 8.25; Cu 4.14 0.13 7.29; Cu 0.40 1.22 -8.29; Cu -2.05 2.60 7.76; Cu -6.18 -2.09 5.38; Cu 6.20 0.40 5.86; Cu 2.08 3.99 7.29; Cu 4.55 0.10 -7.33; Cu 0.40 5.36 -6.82; Cu 0.01 5.39 6.81; Cu 2.48 3.97 -7.33; Cu 6.60 0.38 -5.90; Cu 2.07 -2.62 8.25; Cu 2.08 -0.13 8.68; Cu 2.46 -2.64 -8.29; Cu 2.50 -0.15 -8.70; Cu 4.14 2.60 7.76; Cu 6.20 2.89 6.31; Cu 4.54 2.55 -7.76; Cu 0.01 3.73 8.68; Cu -3.70 -0.14 -8.70; Cu -3.73 -2.64 -8.29; Cu 0.43 3.72 -8.70; Cu -1.65 -1.54 -9.21; Cu -2.06 -1.50 9.21; Cu -4.12 -2.62 8.25; Cu -4.11 -0.13 8.68; Cu -1.63 -4.01 -8.70; Cu 2.07 2.36 9.21; Cu -5.78 -1.31 -7.76; Cu -2.05 -3.99 8.68; Cu 2.48 2.32 -9.21; Cu -2.03 0.93 9.74; Cu -6.18 -1.26 7.76; Cu -1.65 0.86 -9.87; Cu 0.41 -0.52 -10.04; Cu 0.00 -0.46 10.09; Cu 0.03 -2.93 9.74; Cu 4.13 -1.50 9.21; Cu 0.41 -3.00 -9.87; Cu 4.54 -1.54 -9.21; Cu 6.20 1.24 8.25; Cu 4.16 0.93 9.74; Cu 0.00 -5.36 9.21; Cu 6.59 1.22 -8.29; Cu 0.41 -5.41 -9.21; Cu -1.66 3.34 -10.04; Cu 0.01 2.14 10.62; Cu -2.07 3.40 10.09; Cu 0.41 2.19 -10.66; Cu 4.54 0.86 -9.87; Cu 2.08 -1.73 10.62; Cu 2.09 4.80 9.74; Cu 2.47 -1.67 -10.66; Cu 2.08 0.72 11.01; Cu 2.34 0.73 -11.04; Cu -3.72 -1.67 -10.66; Cu 4.12 3.40 10.09; Cu 4.54 3.34 -10.04; Cu -4.12 -1.73 10.62; Cu -5.78 -0.52 -10.04; Cu -1.79 -3.13 -11.04; Cu -2.05 -3.15 11.01; Cu -3.85 0.73 -11.04; Cu -4.11 0.72 11.01; Cu -5.78 -3.00 -9.87; Cu -6.20 -0.46 10.09; Cu 0.01 4.58 11.01; Cu 0.27 4.59 -11.04; Cu -2.16 -0.75 11.88; Cu -0.02 0.40 -12.11; Cu 0.05 -2.04 12.16; Cu 1.97 3.11 11.88; Cu -2.01 1.83 12.16; Cu 6.20 2.13 10.62; Cu 4.03 -0.75 11.88; Cu 6.60 2.19 -10.66; Cu -0.10 -4.61 11.88; Cu 2.04 -3.46 -12.11; Cu 4.18 1.83 12.16; Cu -4.15 -3.46 -12.11; Cu 6.17 0.40 -12.11; Cu -6.14 -2.04 12.16"}, "run_times": ["relaxations with the learned potential PET-MAD, which propose the guest's sites, 4 runs (108 to 200 atoms): 102 to 459 s each on 16 vCPUs (AMD EPYC, Intel Xeon).", "r²SCAN relaxation, 4 runs (108 to 109 atoms): 88 to 108 s each on 8 vCPUs (AMD EPYC).", "r²SCAN single point, with a search for lower electronic states, in the DFT code, 3 runs (108 to 200 atoms): 36 to 118 s each on one H200.", "r²SCAN single point, with a search for lower electronic states, in the DFT code, 2 runs (109 atoms): 390 to 593 s each on 16 vCPUs (AMD EPYC, Intel Xeon).", "PBEsol stresses of the perfect crystal, for its lattice, in the DFT code (1 atoms): 4 s on 16 vCPUs (AMD EPYC).", "PBEsol single point, with a search for lower electronic states, in the DFT code, 2 runs (108 to 109 atoms): 22 s each on one H200.", "RPBE stresses of the perfect crystal, for its lattice, in the DFT code (1 atoms): 5 s on 16 vCPUs (AMD EPYC).", "RPBE single point, with a search for lower electronic states, in the DFT code (109 atoms): 28 s on one H200.", "RPBE single point, with a search for lower electronic states, in the DFT code, 6 runs (108 to 201 atoms): 30 to 56 s each on one H100.", "r²SCAN relaxation, 16 runs (200 to 201 atoms): 158 to 539 s each on 16 vCPUs (AMD EPYC, Intel Xeon).", "r²SCAN relaxation, 7 runs (199 to 201 atoms): 13 to 32 s each on one H100.", "r²SCAN single point, with a search for lower electronic states, in the DFT code, 8 runs (201 atoms): 76 to 151 s each on one H100.", "PBEsol single point, with a search for lower electronic states, in the DFT code, 5 runs (200 to 201 atoms): 38 to 62 s each on one H100.", "r²SCAN relaxation (200 atoms): 21 s on one H200."]}